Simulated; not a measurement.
{"film": "amorphous In–Ga–Zn oxide (In:Ga:Zn = 3:1:1)", "defect": "one added O", "series": "Added O atoms in amorphous In–Ga–Zn oxide (In:Ga:Zn = 3:1:1), from site to site", "method": "Plane-wave PAW DFT in our DFT code, at the one k-point (¼, ¼, ¼) and at the film's own fixed lattice. r²SCAN found the structures, with the middle of a smooth cutoff at 330 eV in the searches and then at 540 eV. HSE06, DD-PBE0 and HISS are single points at those structures, at 510 eV. DD-PBE0 has 1/ε∞ = 0.26 of exact exchange, by the film's calculated ε∞, and HISS is a double range-separated hybrid. An even number of electrons was relaxed without spin, and then tested for a lower magnetic state in r²SCAN, but in the hybrids only at a peroxide's saddles with a narrow gap. \"HSE06, relaxed\" is no single point, but has each structure converged again in HSE06. At each charge DFT relaxed starting structures about the site. Where a first round of those gave a form of the wanted sort, with an even number of electrons, a learned potential proposed more. The lowest form of that sort was taken, which needn't be the lowest in the cell. Where hops were searched, it then settled, step by step, into any lower minimum that it reaches with its charge kept, either over less than 0.2 eV or, if that minimum is no hop away, by a way no higher than its lowest hop. The film wasn't annealed about it. At −2 the added O is an oxide ion like the rest, and is taken to be the one that is left over when all O are matched to the perfect film's sites by the least movement. At 0 two O are bonded, as a peroxide. The first starts lay within about 3.5 Å of the chosen O, and were followed wherever they relaxed to. The charge −1, which has one hole within 4.2 Å of the added O, was searched from their forms. A single hole counts as trapped if two atoms have at least 0.45 of its spin in r²SCAN, by Hirshfeld's moments. r²SCAN tends to spread a hole, and to distort the film too little about it. It may find none where a hybrid would, and the hybrids' single points may bind one too weakly. That, or a missed form, would make the correlation energy U too low. So a hole was also relaxed in HSE06 directly, with the metals pushed back from one O near the defect, and the spin set there. It began from r²SCAN's lowest minimum, or from the form with no hole, and r²SCAN's starts may include its result. In \"HSE06, relaxed\", levels and comparisons between sites take the lower of the two forms, unless that hole went over 4.2 Å away. Where it's over 0.1 eV the lower, those comparisons leave out the other methods' values that involve this charge, as a film's means always do. They leave out those values in every method where HSE06's hole didn't stay at the defect, and r²SCAN's lies over 0.2 eV above one that spread or went elsewhere. A hop moves the defect by over 1.5 Å, or changes which anions are bonded to each other. It keeps its charge all the way, and in r²SCAN has a barrier back of at least 0.15 eV. Ways on which the charge leaves for a band weren't aimed at, and don't count. An oxide ion often moves by pushing on the next, so any O within 3 Å of it may make that move. But where the spare's own place moves no more than 1.5 Å, it's called a rearrangement, and isn't ranked among the ion's hops. A peroxide's paths were searched without spin, so a lower one on which its two holes part would be missed. A hop's barrier is r²SCAN's highest saddle over the start, with no zero-point energy or correction for images. Where it has several, those within 0.1 eV of that one were tested too, and some lower ones, as where its prefactor is large. So was every saddle at which a peroxide's bond is over 1.6 Å long, or shared with a third O, as the hybrids raise those. Its rate adds the waiting time over any of them that lengthens the wait by a quarter or more in some method. An untested one may still be the slowest. A rate is along that one way, and counts no time in any minimum but the start. A hop's end may fall further. A single hop may be undone, so these aren't the activation energies of diffusion. Climbing-image nudged elastic bands (NEBs) ran towards the likeliest neighbouring minima. A saddle was sought at each hump, and any that converged was relaxed down both sides, until saddles, or NEBs with no hump, joined the two ends, or a few rounds had run. The lowest hops found are given, with each sort of end in turn. Rates are from harmonic transition-state theory with quantum modes and no thermal expansion, times Skodje and Truhlar's tunnelling factor for a parabolic barrier. A prefactor is one saddle's rate divided by exp(−barrier/kT), so it includes the zero-point energy, which the barrier leaves out. Every method's rate has r²SCAN's prefactor, in which any other mode within 15 cm⁻¹ of zero counts as 15. The modes are the whole cell's, at the lower cutoff. Structures and charges are r²SCAN's. A way that was still unjoined after a few rounds of NEBs was dropped, unless those put it under every joined hop, in which case more were run. In, Ga and Zn count as bonded to O, F or N within 2.65, 2.35 and 2.5 Å, and to Cl within 0.35 more. Two anions are bonded within 2.1 Å, or 2.3 with Cl. A metal's count of O leaves out an added O₂. Its bond to O is broken or made if it passes that length by 0.15 Å on both sides.", "film's_making": "The film is modelled by 8 cubic, periodic and stoichiometric cells of 168 atoms, with no surface and no hydrogen of their own. A learned potential cooled each from a melt, at 10 K/ps from 1,900 to 700 K, at no pressure. r²SCAN relaxed the cells to zero pressure, though a cube keeps a shear stress of about 1 GPa, and aged them: it put a vacancy (neutral, and +2) or a proton at each O, or a hydride beside each metal atom, relaxed, undid that and relaxed again, and kept any form that was over 0.04 eV lower with no O–O or metal–metal bond. A wider search can still find lower ones. A sputtered or ALD film isn't made so, and its structure may differ.", "known_errors": "At 14 sites of seven such defects in two compositions, r²SCAN's search was repeated with about twice the starts and paths. Two, of F and Cl in an O's place, found lower starts and hadn't ended. Of the others' 14 lowest barriers, eight stayed within 0.05 eV, and six fell, by 3 to 23%, so a lower hop is often missed. Converged again in cells four times as large, in r²SCAN at the lower cutoff, 13 barriers moved by 0.06 eV (root mean square; 4% of their mean), and one of them by about 20%. Another, which moves 26 atoms, didn't converge there. At the same structures, 94 r²SCAN barriers, none of them O₂'s, differed in VASP by 0.05 eV (root mean square; 4% of their mean), and the oxide ion's by 9%. Against the RPA at the same structures, 131 barriers of F, Cl, N₂ and the oxide ion differed by 8% in r²SCAN, 4% in HSE06, 5% in DD-PBE0 and 14% in HISS (root mean squares, over their mean of 1.3 eV). But 31 of a peroxide were on average 5% under the RPA's in r²SCAN, and 28% over it in HSE06, 33% in DD-PBE0 and 55% in HISS. These defects' prefactors weren't tested, and nor was the harmonic approximation.", "lab_check": "We know of no measured barrier or rate that is surely this defect's, so these values are unchecked.", "cell": {"atoms": "In42 Ga14 Zn14 O98", "side_Å": 12.91, "film's_density_g/cm³": 6.27}, "site": "cell 7, site 151, an O that was chosen at random, apart from its cell's others", "charges": [{"charge": "−2", "start": {"it_is": "an oxide ion", "its_anions": [{"atom": "O", "its_metals_(and_how_many_O_each_has)": "In at 2.10 Å (6 O), In at 2.11 Å (6 O), In at 2.12 Å (6 O)", "Bader_charge_e": -1.28}]}, "other_charges'_lowest_forms,_with_electrons_at_the_conduction_edge": {"0": {"away_Å": 2.6, "over_this_start,_with_that_move_but_no_barrier_eV": {"r²SCAN": 0.78, "HSE06": 0.96, "DD-PBE0": 1.65, "HISS": 1.76, "HSE06, relaxed": 1.03}}, "−1": {"away_Å": 1.0, "over_this_start,_with_that_move_but_no_barrier_eV": {"r²SCAN": 0.78, "HSE06": 1.02, "DD-PBE0": 1.37, "HISS": 1.48, "HSE06, relaxed": 1.04}}}, "search": "22 relaxations at neighbouring places, 15 NEBs and 14 saddles, some of which may be the same", "hops": [{"hop": "the spare oxide ion moves on", "the_spare's_place_moves,_whichever_O_takes_it,_by_Å": 4.37, "saddles_on_the_way": 2, "film's_change": {"furthest_move": "O by 2.30 Å", "move_over_0.5_Å": "6 O and 4 In", "bonds_broken": "11 In–O and 1 Zn–O", "bonds_made": "7 In–O, 1 Ga–O and 1 Zn–O"}, "saddle": {"its_unstable_mode_moves_most": "O", "moving_O's_metals": "In at 2.05 Å (5 O), In at 2.10 Å (5 O), In at 2.15 Å (5 O)", "atoms_within_3.5_Å_of_the_moving_O_xyz": "O 0.00 0.00 0.00; In -1.49 -0.11 1.40; In -0.39 0.62 -1.97; In 2.04 0.60 0.33; O 1.15 1.95 -1.50; O -2.74 0.20 -0.37; O 1.43 0.41 2.37; O 2.49 -1.24 -0.61; O 0.20 -1.22 -2.68; In 1.04 -2.65 -1.38; O -0.89 -1.62 2.62; O -0.41 -3.39 -0.03; Zn 0.97 3.32 -0.04", "imaginary_wavenumber_cm⁻¹": 91}, "end": {"it_is": "an oxide ion", "its_anions": [{"atom": "O", "its_metals_(and_how_many_O_each_has)": "Zn at 2.05 Å (5 O), Ga at 2.07 Å (6 O), In at 2.09 Å (5 O), In at 2.38 Å (6 O)", "Bader_charge_e": -1.32}]}, "end_over_the_start_eV": {"r²SCAN": 0.07, "HSE06": -0.06, "DD-PBE0": -0.06, "HISS": -0.08, "HSE06, relaxed": -0.07}, "barrier_eV": {"r²SCAN": 0.45, "HSE06": 0.41, "DD-PBE0": 0.42, "HISS": 0.44, "HSE06, relaxed": 0.41}, "barrier's_range_across_methods": {"eV": 0.04, "percent_of_their_mean": 10}, "zero-point_change_eV": -0.01, "rates": {"100 °C": {"prefactor_THz": 5.0, "log10_of_the_rate_per_second": {"r²SCAN": 6.6, "HSE06": 7.1, "DD-PBE0": 7.0, "HISS": 6.8, "HSE06, relaxed": 7.1}, "range_in_decades": 0.5}, "250 °C": {"prefactor_THz": 4.9, "log10_of_the_rate_per_second": {"r²SCAN": 8.3, "HSE06": 8.7, "DD-PBE0": 8.7, "HISS": 8.5, "HSE06, relaxed": 8.7}, "range_in_decades": 0.4}, "400 °C": {"prefactor_THz": 4.8, "log10_of_the_rate_per_second": {"r²SCAN": 9.3, "HSE06": 9.6, "DD-PBE0": 9.5, "HISS": 9.4, "HSE06, relaxed": 9.6}, "range_in_decades": 0.3}}}, {"hop": "the spare oxide ion moves on", "the_spare's_place_moves,_whichever_O_takes_it,_by_Å": 4.99, "saddles_on_the_way": 1, "film's_change": {"furthest_move": "O by 2.58 Å", "move_over_0.5_Å": "6 O and 1 In", "bonds_broken": "8 In–O, 1 Ga–O and 1 Zn–O", "bonds_made": "3 In–O, 3 Ga–O and 2 Zn–O"}, "saddle": {"its_unstable_mode_moves_most": "O", "moving_O's_metals": "Ga at 1.89 Å (5 O), In at 2.08 Å (7 O), In at 2.16 Å (6 O)", "atoms_within_3.5_Å_of_the_moving_O_xyz": "O 0.00 0.00 0.00; Ga -0.03 -0.04 -1.89; In -1.21 -1.65 0.42; In 1.10 0.57 1.77; Ga -1.50 1.94 0.49; O 0.22 -1.92 -1.65; O -2.51 0.35 0.33; O 0.73 1.66 -1.85; O -0.18 -1.20 2.37; O 0.18 2.47 1.06; O 2.74 1.37 0.63; O -1.76 0.17 -2.62; In 1.64 2.88 -0.39; O 2.27 -2.49 0.68; O -1.98 2.56 -1.20", "imaginary_wavenumber_cm⁻¹": 89}, "end": {"it_is": "an oxide ion", "its_anions": [{"atom": "O", "its_metals_(and_how_many_O_each_has)": "Ga at 1.90 Å (5 O), In at 2.08 Å (6 O), In at 2.24 Å (6 O), In at 2.57 Å (5 O)", "Bader_charge_e": -1.3}]}, "end_over_the_start_eV": {"r²SCAN": 0.71, "HSE06": 0.64, "DD-PBE0": 0.64, "HISS": 0.68}, "barrier_eV": {"r²SCAN": 1.01, "HSE06": 0.97, "DD-PBE0": 0.98, "HISS": 1.09, "HSE06, relaxed": 0.94}, "barrier's_range_across_methods": {"eV": 0.15, "percent_of_their_mean": 15}, "zero-point_change_eV": -0.04, "rates": {"100 °C": {"prefactor_THz": 140.0, "log10_of_the_rate_per_second": {"r²SCAN": 0.5, "HSE06": 1.0, "DD-PBE0": 0.8, "HISS": -0.6, "HSE06, relaxed": 1.4}, "range_in_decades": 2.0}, "250 °C": {"prefactor_THz": 120.0, "log10_of_the_rate_per_second": {"r²SCAN": 4.4, "HSE06": 4.7, "DD-PBE0": 4.6, "HISS": 3.6, "HSE06, relaxed": 5.0}, "range_in_decades": 1.4}, "400 °C": {"prefactor_THz": 120.0, "log10_of_the_rate_per_second": {"r²SCAN": 6.5, "HSE06": 6.8, "DD-PBE0": 6.7, "HISS": 5.9, "HSE06, relaxed": 7.0}, "range_in_decades": 1.1}}, "notes": ["At the end, relaxing in HSE06 led to another structure, with a move of 1.1 Å, so that has no value."]}], "barriers_of_the_other_hops_that_were_found,_in_r²SCAN_at_the_lower_cutoff_eV": [1.15, 1.75]}, {"charge": "0", "start": {"it_is": "a peroxide ion", "bonds": ["O–O at 1.467 Å"], "its_anions": [{"atom": "O", "its_metals_(and_how_many_O_each_has)": "Zn at 1.99 Å (4 O), In at 2.18 Å (5 O)", "Bader_charge_e": -0.68}, {"atom": "O", "its_metals_(and_how_many_O_each_has)": "In at 2.15 Å (6 O), In at 2.24 Å (6 O), In at 2.64 Å (6 O)", "Bader_charge_e": -0.72}]}, "other_charges'_lowest_forms,_with_electrons_at_the_conduction_edge": {"−1": {"away_Å": 2.2, "over_this_start,_with_that_move_but_no_barrier_eV": {"r²SCAN": 0.0, "HSE06": 0.06, "DD-PBE0": -0.28, "HISS": -0.28, "HSE06, relaxed": 0.01}}, "−2": {"away_Å": 2.6, "over_this_start,_with_that_move_but_no_barrier_eV": {"r²SCAN": -0.78, "HSE06": -0.96, "DD-PBE0": -1.65, "HISS": -1.76, "HSE06, relaxed": -1.03}}}, "search": "39 relaxations at neighbouring places, 30 NEBs and 46 saddles, some of which may be the same", "hops": [{"hop": "the O–O bond passes to another pair of O", "saddles_on_the_way": 3, "film's_change": {"furthest_move": "O by 1.76 Å", "move_over_0.5_Å": "2 O and 1 Zn", "bonds_broken": "4 In–O and 2 Zn–O", "bonds_made": "3 In–O, 2 Ga–O and 2 Zn–O"}, "saddle": {"its_unstable_mode_moves_most": "O", "bonds": ["O–O at 1.980 Å", "O–O at 1.843 Å"], "its_anions": [{"atom": "O", "its_metals_(and_how_many_O_each_has)": "In at 2.16 Å (5 O), In at 2.18 Å (6 O), In at 2.19 Å (5 O)", "Bader_charge_e": -1.06}, {"atom": "O", "its_metals_(and_how_many_O_each_has)": "Zn at 2.02 Å (4 O), In at 2.11 Å (6 O), In at 2.14 Å (6 O)", "Bader_charge_e": -1.01}, {"atom": "O", "its_metals_(and_how_many_O_each_has)": "Zn at 1.98 Å (4 O), In at 2.51 Å (6 O), In at 2.63 Å (6 O)", "Bader_charge_e": -0.67}], "moving_O's_metals": "Zn at 1.98 Å (4 O), In at 2.51 Å (6 O), In at 2.63 Å (6 O)", "atoms_within_3.5_Å_of_the_moving_O_xyz": "O 0.00 0.00 0.00; O -0.95 1.58 0.08; Zn 1.67 1.06 0.16; O 0.61 -1.87 -0.18; In -2.44 0.23 -0.56; In -0.89 -2.05 1.39; In -0.58 -1.83 -1.98; O -1.47 -0.03 -2.47; O -2.18 -1.95 -0.37; O 1.89 1.30 2.09; Zn -1.90 1.88 1.83; O -1.13 -0.78 2.99; In 2.67 -1.87 0.58; O 3.38 -0.05 -0.16; O 1.69 -1.78 2.45; In 0.70 0.03 3.42", "imaginary_wavenumber_cm⁻¹": 297}, "end": {"it_is": "a peroxide ion", "bonds": ["O–O at 1.504 Å"], "its_anions": [{"atom": "O", "its_metals_(and_how_many_O_each_has)": "Zn at 2.07 Å (4 O), In at 2.13 Å (6 O), In at 2.21 Å (6 O)", "Bader_charge_e": -0.79}, {"atom": "O", "its_metals_(and_how_many_O_each_has)": "Zn at 1.96 Å (4 O), In at 2.60 Å (6 O)", "Bader_charge_e": -0.65}]}, "end_over_the_start_eV": {"r²SCAN": 0.64, "HSE06": 0.58, "DD-PBE0": 0.58, "HISS": 0.55, "HSE06, relaxed": 0.56}, "barrier_eV": {"r²SCAN": 0.95, "HSE06": 1.26, "DD-PBE0": 1.29, "HISS": 1.55, "HSE06, relaxed": 1.25}, "barrier's_range_across_methods": {"eV": 0.6, "percent_of_their_mean": 48}, "zero-point_change_eV": -0.06, "rates": {"100 °C": {"prefactor_THz": 130.0, "log10_of_the_rate_per_second": {"r²SCAN": 1.3, "HSE06": -2.9, "DD-PBE0": -3.3, "HISS": -6.8, "HSE06, relaxed": -2.7}, "range_in_decades": 8.1}, "250 °C": {"prefactor_THz": 100.0, "log10_of_the_rate_per_second": {"r²SCAN": 4.9, "HSE06": 1.9, "DD-PBE0": 1.6, "HISS": -0.9, "HSE06, relaxed": 2.0}, "range_in_decades": 5.8}, "400 °C": {"prefactor_THz": 93.0, "log10_of_the_rate_per_second": {"r²SCAN": 6.8, "HSE06": 4.5, "DD-PBE0": 4.3, "HISS": 2.4, "HSE06, relaxed": 4.6}, "range_in_decades": 4.5}}}], "barriers_of_the_other_hops_that_were_found,_in_r²SCAN_at_the_lower_cutoff_eV": [1.2, 1.34, 1.41, 1.56, 1.71, 1.86, 1.92], "notes": ["While its hops were searched, it settled 0.27 eV under the first search's lowest form, in r²SCAN, and they start from there.", "In r²SCAN, HSE06, DD-PBE0, HISS and relaxed HSE06, another charge's lowest form lies under the top of every hop that was found, so it may sooner change its charge in a film that has free electrons. Doing so in place may take more."]}], "note_on_the_runs": "A run of rough relaxations has up to four, with the time of all and the steps of the longest.", "run_times": ["rough r²SCAN relaxations of a search, in our DFT code, 22 runs (169 atoms): 502 to 2,249 s each on 4 vCPUs (AMD EPYC, Intel Xeon).", "rough r²SCAN bands, with their saddles and descents, in our DFT code, 45 runs (169 atoms): 156 to 7,720 s each on 4 vCPUs (AMD EPYC, Intel Xeon).", "r²SCAN saddle search and single point, in our DFT code, 3 runs (169 atoms): 228 to 284 s each on 8 vCPUs (AMD EPYC).", "single points in HSE06, DD-PBE0, HISS, with the search for lower states, in our DFT code, 6 runs (169 atoms): 38 to 87 s each on one H100.", "HSE06 saddle search and single point, in our DFT code, 3 runs (169 atoms): 35 to 42 s each on one H100.", "r²SCAN relaxation and single point, in our DFT code, 3 runs (169 atoms): 180 to 197 s each on 8 vCPUs (AMD EPYC).", "HSE06 relaxation and single point, in our DFT code, 3 runs (169 atoms): 28 to 40 s each on one H100.", "the whole cell's rough r²SCAN force constants, by finite differences, in our DFT code, 5 runs (169 atoms): 203 to 251 s each on one H100."]}